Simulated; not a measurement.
{"material": "F-43m BAs(110) on F-43m InSb(110)", "family": "junctions of semiconductors and insulators", "design": {"substrate": "InSb", "film": "BAs", "fit": 1}, "method": "One abrupt interface between two stoichiometric slabs in vacuum, at 0 K, with the film strained to the substrate. Indices are on the axes of each space group's standard setting. Each crystal was relaxed beforehand in r²SCAN+rVV10 in VASP. The learned potential PET-MAD ranked its faces and endings, and with D3 chose the arrangement, and but for magnetic metals and some other magnets set the film's thinning and inner displacements and each slab's far face, which DFT holds as they are. r²SCAN+rVV10 in our DFT code (PAW, 480 eV, dipole correction) relaxed up to 6 Å on each side of the interface, and the same atoms of each slab alone, for up to three pairs of endings. The values are those of the pair with the highest work of separation less the cost of its two cuts, which is the potential's less what the bare slabs gain in DFT. Band edges are those of the unstrained bulk crystals in HSE06, plus any spin–orbit shift from r²SCAN in VASP, lined up by the atoms' potentials in each slab's middle, and followed to the interface along any field there.", "check_against_measurements": {"summary": "The valence offsets were compared with published measurements on 103 pairs, whatever face was measured, and the conduction offsets on 40, many of them derived from measured gaps. They were 0.91 and 0.93 eV off (root mean square). Half of the valence offsets were within 0.38 eV, but 19 missed by over 1 eV, and the worst by 3.9 eV. Sorted afterwards, those with a face that is said to be made neutral by a partly filled plane, or with a warning of a field, did no better than predicting no change, and those with a gap of over 6 eV were about 1.2 eV off. The work and the dipole are unchecked. About a fifth of the library was added after this comparison: most of its magnets, ordered alloys and semimetals, every crystal of over 24 atoms, and those with Pr, Nd or a noble gas.", "properties": {"valence offset": {"bar": "missed, with a mean error in a change of 0.92 eV, against a bar of 0.35 and 1.76 for predicting no change", "least_change_taken_as_resolved": "0.95 eV"}, "conduction offset": {"bar": "missed, with a mean error in a change of 0.70 eV, against a bar of 0.35 and 1.42 for predicting no change", "least_change_taken_as_resolved": "0.95 eV"}}}, "known_limit": "Our DFT code often warns that a k-mesh, which is shifted off Γ, lacks the crystal's symmetry. For 107 bulk crystals with that warning, the HSE06 gaps were within 0.1 eV of VASP's. Its effect on the slabs is untested.", "warnings": ["Nothing tests how far the two crystals would react in time, or whether this interface could be grown. Other faces, endings or oxygen contents can give very different values."], "caution": "Some of these results are doubtful; see the notes after them.", "substrate": {"formula": "InSb", "space_group": "F-43m", "lattice_lengths_A": [6.528, 6.528, 6.528], "face": "(110)", "cells_in_the_ending": 1, "outer_planes_before_relaxing": "InSb, InSb at 2.3 Å", "on_the_relaxed_bare_face": "each element's outermost atom lies at a depth of 0.0 Å for Sb and 0.8 Å for In", "hse06_gap_eV": 0.09, "r2scan_rvv10_gap_without_spin_orbit_coupling_eV": 0.09, "spin_orbit_coupling_included": true, "bare_ionisation_energy_eV": 4.59, "bare_electron_affinity_eV": 4.51}, "film": {"formula": "BAs", "space_group": "F-43m", "lattice_lengths_A": [4.78, 4.78, 4.78], "face": "(110)", "cells_in_the_ending": 1, "outer_planes_before_relaxing": "BAs, BAs at 1.7 Å", "on_the_relaxed_bare_face": "each element's outermost atom lies at a depth of 0.0 Å for As and 0.6 Å for B", "note": "The lattice lengths are the unstrained crystal's, and the bare levels the strained film's.", "hse06_gap_eV": 1.75, "r2scan_rvv10_gap_without_spin_orbit_coupling_eV": 1.34, "spin_orbit_coupling_included": true, "bare_ionisation_energy_eV": 5.21, "bare_electron_affinity_eV": 3.46}, "fit": "2 cells of BAs(110) on 1 of InSb(110), with [001] along [1-10], in 30.1 Å² and 76 atoms; the film is strained by −3.5% and −3.5% in the plane and +1.2% along its normal", "values": {"valence_offset_eV": 0.17, "conduction_offset_eV": 1.84, "work_of_separation_J_per_m2": 1.05, "shortest_distance_across_A": 2.28, "interface_dipole_eV": 0.79, "alignment": "a broken gap (type III), with the lower conduction edge in InSb and the higher valence edge in BAs"}, "standard_errors": {"valence_offset_eV": 0.2, "conduction_offset_eV": 0.2, "interface_dipole_eV": 0.2}, "definitions": {"valence_offset_eV": "The film's valence edge less the substrate's.", "conduction_offset_eV": "The film's conduction edge less the substrate's.", "work_of_separation_J_per_m2": "The energy to part the interface into two relaxed slabs, with the film still strained.", "shortest_distance_across_A": "The shortest distance between an atom of the substrate and one of the film.", "interface_dipole_eV": "How far joining raises the film's levels against the substrate's, from where a common vacuum level puts them.", "standard_errors": "Rough allowances for tied endings, a field in a slab, charge in r²SCAN's bands or a semimetal's gap on the k-mesh. They aren't statistical, and leave out the method's own error."}, "search": ["the learned potential PET-MAD, with D3's dispersion, relaxed 32 placings, and has a work of separation of 1.09 J/m² for this one", "InSb ends, before relaxing and in one cell of its face, in InSb, InSb at 2.3 Å", "BAs ends, before relaxing and in one cell of its face, in BAs, BAs at 1.7 Å"], "other_endings": [], "bonding": "shortest distance across 2.28 Å (B–Sb, the film's atom first); contacts within 1.17 times their covalent radii and 0.7 Å of both atoms' shortest: B–Sb 3.3 per nm² at 2.28 Å, B–In 3.3 per nm² at 2.35 Å, As–In 3.3 per nm² at 2.71 Å, As–Sb 3.3 per nm² at 2.97 Å", "structure": {"cell_A": [[4.616, 0.0, 0.0], [0.0, 6.528, 0.0], [0.0, 0.0, 60.48]], "symbols": "In Sb In Sb In Sb In Sb In Sb In Sb In Sb In Sb In Sb In Sb B As B As B As B As B As B As B As B As B As B As B As B As B As B As B As B As B As B As B As B As B As B As B As B As B As B As B As B As", "substrate_atoms": 20, "positions_from_the_learned_potential_A": [[2.3, 3.73, 8.41], [0.0, 5.1, 7.59], [0.01, 6.47, 10.09], [2.31, 1.58, 10.19], [2.31, 3.26, 12.46], [0.0, 4.9, 12.46], [0.0, 0.0, 14.77], [2.31, 1.63, 14.77], [2.31, 3.26, 17.08], [0.0, 4.9, 17.08], [0.0, 0.0, 19.39], [2.31, 1.63, 19.39], [2.31, 3.26, 21.69], [0.0, 4.9, 21.69], [0.0, 0.0, 24.0], [2.31, 1.63, 24.0], [2.31, 3.23, 26.32], [0.03, 4.87, 26.26], [3.54, 5.61, 28.73], [3.43, 1.96, 28.63], [4.03, 6.52, 52.32], [3.02, 4.89, 52.89], [2.02, 4.89, 50.98], [0.84, 6.52, 50.95], [4.33, 6.52, 49.22], [3.15, 4.89, 49.25], [2.02, 4.89, 47.53], [0.84, 6.52, 47.53], [4.33, 6.52, 45.82], [3.15, 4.89, 45.82], [2.02, 4.89, 44.11], [0.84, 6.52, 44.11], [4.33, 6.52, 42.4], [3.15, 4.89, 42.4], [2.02, 4.89, 40.69], [0.84, 6.52, 40.69], [4.33, 6.52, 38.98], [3.15, 4.89, 38.98], [2.02, 4.89, 37.27], [0.84, 6.52, 37.26], [4.33, 6.52, 35.55], [3.15, 4.89, 35.55], [2.03, 4.89, 33.85], [0.84, 6.52, 33.85], [4.33, 6.53, 32.15], [3.15, 4.88, 32.13], [2.03, 4.91, 30.41], [0.84, 6.52, 30.44], [4.03, 3.26, 52.32], [3.02, 1.62, 52.89], [2.02, 1.62, 50.98], [0.84, 3.26, 50.95], [4.33, 3.26, 49.22], [3.15, 1.63, 49.25], [2.02, 1.63, 47.53], [0.84, 3.26, 47.53], [4.33, 3.26, 45.82], [3.15, 1.63, 45.82], [2.02, 1.63, 44.11], [0.84, 3.26, 44.11], [4.33, 3.26, 42.4], [3.15, 1.63, 42.4], [2.02, 1.63, 40.69], [0.84, 3.26, 40.69], [4.33, 3.26, 38.98], [3.15, 1.63, 38.98], [2.02, 1.63, 37.27], [0.84, 3.26, 37.26], [4.33, 3.26, 35.55], [3.15, 1.63, 35.55], [2.02, 1.63, 33.85], [0.85, 3.26, 33.85], [4.34, 3.26, 32.14], [3.15, 1.63, 32.14], [2.03, 1.66, 30.41], [0.8, 3.26, 30.39]], "relaxed_positions_A": [[2.3, 3.73, 8.41], [0.0, 5.1, 7.59], [0.01, 6.47, 10.09], [2.31, 1.58, 10.19], [2.31, 3.26, 12.46], [0.0, 4.9, 12.46], [0.0, 0.0, 14.77], [2.31, 1.63, 14.77], [2.31, 3.26, 17.08], [0.0, 4.9, 17.08], [0.0, 0.0, 19.39], [2.31, 1.63, 19.39], [2.31, 3.26, 21.69], [0.0, 4.9, 21.69], [0.0, 0.0, 24.0], [2.31, 1.63, 24.0], [2.46, 3.3, 26.27], [0.15, 4.93, 26.3], [3.51, 5.63, 28.72], [3.37, 1.94, 28.62], [3.98, 6.5, 52.31], [2.97, 4.87, 52.88], [1.97, 4.87, 50.97], [0.79, 6.5, 50.94], [4.28, 6.5, 49.21], [3.1, 4.87, 49.24], [1.97, 4.87, 47.53], [0.79, 6.5, 47.52], [4.28, 6.5, 45.81], [3.1, 4.87, 45.81], [1.97, 4.87, 44.1], [0.79, 6.5, 44.1], [4.28, 6.5, 42.39], [3.1, 4.87, 42.39], [1.97, 4.87, 40.68], [0.79, 6.5, 40.68], [4.28, 6.5, 38.97], [3.1, 4.87, 38.97], [1.97, 4.87, 37.26], [0.79, 6.5, 37.26], [4.28, 6.5, 35.55], [3.1, 4.87, 35.55], [1.97, 4.87, 33.83], [0.79, 6.5, 33.84], [4.29, 6.5, 32.13], [3.1, 4.86, 32.12], [2.0, 4.9, 30.36], [0.81, 6.5, 30.42], [3.98, 3.23, 52.31], [2.97, 1.6, 52.88], [1.97, 1.6, 50.97], [0.79, 3.24, 50.94], [4.28, 3.24, 49.21], [3.1, 1.61, 49.24], [1.97, 1.6, 47.53], [0.79, 3.24, 47.52], [4.28, 3.24, 45.81], [3.1, 1.6, 45.81], [1.97, 1.6, 44.1], [0.79, 3.24, 44.1], [4.28, 3.24, 42.39], [3.1, 1.6, 42.39], [1.97, 1.6, 40.68], [0.79, 3.24, 40.68], [4.28, 3.24, 38.97], [3.1, 1.6, 38.97], [1.97, 1.6, 37.26], [0.79, 3.24, 37.26], [4.28, 3.24, 35.55], [3.1, 1.6, 35.55], [1.97, 1.6, 33.84], [0.8, 3.24, 33.84], [4.29, 3.24, 32.12], [3.11, 1.61, 32.13], [1.98, 1.64, 30.4], [0.77, 3.23, 30.38]], "largest_force_eV_per_A": 0.022}, "notes_on_the_results": {"warnings": ["r²SCAN inverts InSb's bands, at least with spin–orbit coupling, so its shifts are those of its p and s levels at Γ, which were told apart once beforehand. Its edges are less sure for that.", "Alone, the slab of BAs has states deep in its gap, as a face that isn't fully reconstructed does. Its bare levels, the dipole and the work may therefore be far from a real surface's, and so may the line-up where the crystals hardly bond.", "In r²SCAN's narrower gaps the two crystals' bands overlap, so charge that passes between them may make the offsets too small.", "The joined cell has rearranged, moving an atom of In in InSb by 1.4 Å, and another search could end elsewhere."]}, "run_times": ["structure search with the learned potential PET-MAD and D3 (76 atoms): 199 s on 16 vCPUs (AMD EPYC).", "r²SCAN+rVV10 potentials and edges of a bulk crystal in our DFT code, 2 runs (2 atoms): 4 to 5 s each on 16 vCPUs (AMD EPYC).", "HSE06 band edges of a bulk crystal in our DFT code, 2 runs (2 atoms): 6 to 8 s each on 16 vCPUs (AMD EPYC, Intel Xeon).", "r²SCAN+rVV10 relaxation of a slab in our DFT code, 3 runs (20 to 76 atoms): 47 to 190 s each on 16 vCPUs (AMD EPYC).", "r²SCAN+rVV10 single point of a slab in our DFT code, 3 runs (20 to 76 atoms): 14 to 81 s each on 16 vCPUs (AMD EPYC)."]}